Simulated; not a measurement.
{"material": "I4/m Hf₅Te₄(110) on I-42d SiO₂(100)", "family": "metals on semiconductors and insulators", "design": {"substrate": "SiO2 I-42d", "film": "Hf5Te4", "fit": 1}, "method": "One abrupt interface between two stoichiometric slabs in vacuum, at 0 K, with the film strained to the substrate. Indices are on the axes of each space group's standard setting. Each crystal was relaxed beforehand in r²SCAN+rVV10 in VASP. The learned potential PET-MAD ranked its faces and endings, and with D3 chose the arrangement, and but for magnetic metals and some other magnets set the film's thinning and inner displacements and each slab's far face, which DFT holds as they are. r²SCAN+rVV10 in our DFT code (PAW, 480 eV, dipole correction) relaxed up to 6 Å on each side of the interface, and the same atoms of each slab alone, for up to three pairs of endings. The values are those of the pair with the highest work of separation less the cost of its two cuts, which is the potential's less what the bare slabs gain in DFT. That pair's bare substrate is then looked up in a table, made once beforehand, of the slabs that this library's calculations relaxed for the same cut of that face. The lowest in the same cell and on the same k-mesh is taken, unless one on another mesh, or in a smaller cell that tiles this one, is clearly lower. Any with more paired anions is passed over. The table's slab is run as it stands, in this cell and on this k-mesh, and here it's 1.06 J/m² lower than the search's own. So the work of separation, the substrate's bare levels and the dipole are that slab's. The bare film is the search's own, and may not be its lowest. The field that carries the joined cell's band edges to the interface is still fitted with the search's own slab. Band edges are those of the unstrained bulk crystals in HSE06, plus any spin–orbit shift, lined up by the atoms' potentials in each slab's middle, and followed to the interface along any field there.", "check_against_measurements": {"summary": "The barriers were compared with published measurements on 249 pairs, whatever face was measured and with a pair's two barriers related by its measured gap, and were 0.45 eV off for electrons and 0.53 for holes (root mean square), with the largest misses on wide gaps. Their differences between two substrates under one metal beat predicting none, though for electrons only narrowly without the gaps of over 5 eV, but those between two metals on one substrate didn't: they were 0.44 eV off against 0.38, though 70% of those measured at 0.2 eV or more had the right sign. The works were compared with those of 62 pairs, mostly from liquid drops on ceramics or glass and then raised by 28% (the median by which the solid metals' calculated surface energies exceed their liquids' measured surface tensions), and were 0.76 J/m² too high on average, most of all on nitrides, SiC and diamond, and their differences were worse than predicting none (1.04 against 0.54 J/m²). The dipole is unchecked. Where two metals' barriers were calculated to differ by 0.65 eV or more, the measured difference was typically a third of that, so a ranking of metals is the calculation's, and may not hold in real contacts. The 25 electron barriers that were calculated at 0.6 eV or less, with 1.5 eV or more for holes, were 0.5 eV too low on average. About a fifth of the library was added after this comparison: most of its magnets, ordered alloys and semimetals, every crystal of over 24 atoms, and those with Pr, Nd or a noble gas. Eleven electron barriers with those metals, seven of them Cr's, were then 0.77 eV off, or 0.43 without Cr on BN, which was 2.2 eV too low. Three more were stopped unfinished.", "properties": {"electron barrier": {"bar": "missed, with an error in a change of substrate of 0.63 eV, against a bar of 0.40 and 1.31 for predicting no change", "least_change_taken_as_resolved": "0.65 eV"}, "hole barrier": {"bar": "missed, with an error in a change of substrate of 0.80 eV, against a bar of 0.40 and 1.71 for predicting no change", "least_change_taken_as_resolved": "0.8 eV"}}, "failed": {"a barrier's change between two metals on one substrate": "an error of 0.44 eV, against a bar of 0.40 and 0.38 for predicting no change", "work of separation": "an error in a change of 1.04 J/m², against a bar of 0.45 and 0.54 for predicting no change"}}, "known_limit": "Against measurements of liquid metals on crystals with a gap, this method's works of separation did worse than predicting no change. They are those of ideal, clean faces, and can be many times the measured ones, above all on diamond, SiC and nitrides. Our DFT code often warns that a k-mesh, which is shifted off Γ, lacks the crystal's symmetry. For 107 bulk crystals with that warning, the HSE06 gaps were within 0.1 eV of VASP's. Its effect on the slabs is untested.", "warnings": ["Nothing tests how far the two crystals would react in time, or whether this interface could be grown. Other faces, endings or oxygen contents can give very different values."], "caution": "Some of these results are doubtful; see the notes after them.", "substrate": {"formula": "SiO2", "space_group": "I-42d", "lattice_lengths_A": [4.886, 4.886, 7.298], "face": "(100)", "cells_in_the_ending": 1, "outer_planes_before_relaxing": "O, O at 0.7 Å, Si₂ at 1.2 Å, O at 1.7 Å (the cut goes through a plane of O₂, and leaves it partly filled, with O)", "on_the_relaxed_bare_face": "each element's outermost atom lies at a depth of 0.0 Å for O and 1.1 Å for Si", "hse06_gap_eV": 7.83, "r2scan_rvv10_gap_without_spin_orbit_coupling_eV": 6.53, "spin_orbit_coupling_included": false, "bare_ionisation_energy_eV": 9.82, "bare_electron_affinity_eV": 2.0}, "film": {"formula": "Hf5Te4", "space_group": "I4/m", "lattice_lengths_A": [10.664, 10.664, 3.773], "face": "(110)", "cells_in_the_ending": 1, "outer_planes_before_relaxing": "HfTe, Te at 0.8 Å, Hf at 2.1 Å, Hf at 2.5 Å", "on_the_relaxed_bare_face": "each element's outermost atom lies at a depth of 0.0 Å for Te and 0.4 Å for Hf", "note": "The lattice lengths are the unstrained crystal's, and the bare levels the strained film's.", "bare_work_function_eV": 3.48}, "fit": "4 cells of Hf₅Te₄(110) on 3 of SiO₂(100), with [001] along [001], in 107.0 Å² and 216 atoms; the film is strained by −2.8% and −3.3% in the plane and +2.4% along its normal", "values": {"electron_barrier_eV": 3.12, "hole_barrier_eV": 4.7, "work_of_separation_J_per_m2": 0.85, "shortest_distance_across_A": 1.96, "interface_dipole_eV": -1.64}, "standard_errors": {}, "definitions": {"electron_barrier_eV": "The substrate's conduction edge less the Fermi level.", "hole_barrier_eV": "The Fermi level less the substrate's valence edge.", "work_of_separation_J_per_m2": "The energy to part the interface into two relaxed slabs, with the film still strained.", "shortest_distance_across_A": "The shortest distance between an atom of the substrate and one of the film.", "interface_dipole_eV": "How far joining raises the film's levels against the substrate's, from where a common vacuum level puts them."}, "search": ["the learned potential PET-MAD, with D3's dispersion, relaxed 32 placings, and has a work of separation of 1.92 J/m² for this one, against its own bare slabs", "SiO₂ ends, before relaxing and in one cell of its face, in O, O at 0.7 Å, Si₂ at 1.2 Å, O at 1.7 Å (the cut goes through a plane of O₂, and leaves it partly filled, with O)", "Hf₅Te₄ ends, before relaxing and in one cell of its face, in HfTe, Te at 0.8 Å, Hf at 2.1 Å, Hf at 2.5 Å"], "other_endings": [], "bonding": "shortest distance across 1.96 Å (Hf–O, the film's atom first); contacts within 1.17 times their covalent radii and 0.7 Å of both atoms' shortest: Hf–O 4.7 per nm² at 1.96–2.49 Å, Te–Si 0.9 per nm² at 2.61 Å, Hf–Si 1.9 per nm² at 2.83–3.04 Å", "structure": {"cell_A": [[0.0, 7.298, 0.0], [-14.657, 0.0, 0.0], [0.0, 0.0, 48.0]], "symbols": "O O Si Si O O O O Si Si O O O O Si Si O O O O Si Si O O O O Si Si O O O O Si Si O O O O Si Si O O O O Si Si O O O O Si Si O O O O Si Si O O O O Si Si O O O O Si Si O O O O Si Si O O O O Si Si O O O O Si Si O O O O Si Si O O O O Si Si O O O O Si Si O O O O Si Si O O O O Si Si O O O O Si Si O O O O Si Si O O O O Si Si O O O O Si Si O O Te Hf Te Hf Hf Hf Te Hf Te Te Hf Te Hf Hf Hf Te Hf Te Te Hf Te Hf Hf Hf Te Hf Te Te Hf Te Hf Hf Hf Te Hf Te Te Hf Te Hf Hf Hf Te Hf Te Te Hf Te Hf Hf Hf Te Hf Te Te Hf Te Hf Hf Hf Te Hf Te Te Hf Te Hf Hf Hf Te Hf Te", "substrate_atoms": 144, "positions_from_the_learned_potential_A": [[-5.68, 0.76, 6.97], [-8.7, 2.74, 7.65], [-9.94, 1.63, 8.03], [-7.6, 3.28, 8.61], [-6.15, 2.75, 8.76], [-7.91, 4.59, 9.43], [-9.23, 1.02, 9.41], [-6.03, 6.36, 10.09], [-7.28, 5.53, 10.64], [-4.84, 0.05, 10.6], [-8.48, 6.47, 11.13], [-5.41, 0.91, 11.84], [-6.8, 4.55, 11.83], [-8.55, 2.74, 12.53], [-4.89, 1.82, 13.06], [-7.33, 3.65, 13.06], [-6.11, 2.74, 13.59], [-7.86, 4.56, 14.28], [-9.24, 0.91, 14.28], [-6.11, 6.39, 14.98], [-7.33, 5.47, 15.5], [-9.77, 0.0, 15.5], [-8.55, 6.39, 16.03], [-5.41, 0.91, 16.73], [-6.8, 4.56, 16.73], [-8.55, 2.74, 17.42], [-4.89, 1.82, 17.95], [-7.33, 3.65, 17.95], [-6.11, 2.74, 18.47], [-7.86, 4.56, 19.17], [-9.24, 0.91, 19.17], [-6.11, 6.39, 19.86], [-7.33, 5.47, 20.39], [-9.77, 0.0, 20.39], [-8.54, 6.4, 20.93], [-5.32, 0.88, 21.7], [-6.84, 4.48, 21.56], [-8.61, 2.57, 22.28], [-4.96, 1.72, 23.04], [-7.42, 3.55, 22.74], [-6.23, 2.68, 23.39], [-8.07, 4.52, 23.88], [-9.42, 0.8, 24.11], [-5.89, 5.8, 24.71], [-7.28, 5.12, 25.13], [-9.64, 7.21, 25.42], [-8.22, 6.38, 25.76], [-7.09, 3.98, 26.25], [-0.8, 0.76, 6.97], [-3.82, 2.74, 7.65], [-5.05, 1.63, 8.03], [-2.72, 3.28, 8.61], [-1.26, 2.75, 8.76], [-3.02, 4.59, 9.43], [-4.34, 1.02, 9.41], [-1.14, 6.36, 10.09], [-2.4, 5.53, 10.64], [-14.62, 0.05, 10.6], [-3.59, 6.47, 11.13], [-0.53, 0.91, 11.84], [-1.92, 4.55, 11.83], [-3.66, 2.74, 12.53], [-0.0, 1.82, 13.06], [-2.44, 3.65, 13.06], [-1.22, 2.74, 13.59], [-2.97, 4.56, 14.28], [-4.36, 0.91, 14.28], [-1.22, 6.39, 14.98], [-2.44, 5.47, 15.5], [-4.89, 0.0, 15.5], [-3.66, 6.39, 16.03], [-0.53, 0.91, 16.73], [-1.92, 4.56, 16.73], [-3.66, 2.74, 17.42], [-0.0, 1.82, 17.95], [-2.44, 3.65, 17.95], [-1.22, 2.74, 18.47], [-2.97, 4.56, 19.17], [-4.36, 0.91, 19.17], [-1.22, 6.39, 19.86], [-2.44, 5.47, 20.39], [-4.89, 0.0, 20.39], [-3.66, 6.38, 20.92], [-0.45, 0.92, 21.65], [-1.99, 4.44, 21.54], [-3.7, 2.69, 22.74], [-14.6, 1.93, 22.81], [-2.43, 3.68, 22.89], [-1.17, 2.8, 23.38], [-2.74, 4.86, 23.95], [-4.73, 0.79, 24.35], [-1.36, 7.14, 24.71], [-2.24, 5.84, 25.11], [-5.09, 7.0, 25.56], [-3.6, 6.33, 25.88], [-1.2, 4.98, 26.04], [-10.57, 0.76, 6.97], [-13.59, 2.74, 7.65], [-0.17, 1.63, 8.03], [-12.49, 3.28, 8.61], [-11.03, 2.75, 8.76], [-12.79, 4.59, 9.43], [-14.11, 1.02, 9.41], [-10.91, 6.36, 10.09], [-12.17, 5.53, 10.64], [-9.73, 0.05, 10.6], [-13.37, 6.47, 11.13], [-10.3, 0.91, 11.84], [-11.69, 4.55, 11.83], [-13.44, 2.74, 12.53], [-9.77, 1.82, 13.06], [-12.21, 3.65, 13.06], [-10.99, 2.74, 13.59], [-12.74, 4.56, 14.28], [-14.13, 0.91, 14.28], [-10.99, 6.39, 14.98], [-12.21, 5.47, 15.5], [0.0, 0.0, 15.5], [-13.44, 6.39, 16.03], [-10.3, 0.91, 16.73], [-11.69, 4.56, 16.73], [-13.44, 2.74, 17.42], [-9.77, 1.82, 17.95], [-12.21, 3.65, 17.95], [-10.99, 2.74, 18.47], [-12.74, 4.56, 19.17], [-14.13, 0.91, 19.17], [-10.99, 6.39, 19.86], [-12.21, 5.47, 20.39], [0.0, 0.0, 20.39], [-13.44, 6.36, 20.93], [-10.38, 0.83, 21.64], [-11.56, 4.54, 21.53], [-13.45, 2.9, 22.23], [-9.87, 1.75, 22.85], [-12.17, 3.71, 22.76], [-11.04, 2.73, 23.37], [-12.6, 4.83, 23.85], [-13.94, 1.19, 24.09], [-10.93, 6.24, 25.35], [-12.39, 5.52, 25.27], [-0.03, 0.56, 25.4], [-13.63, 6.52, 25.69], [-12.69, 4.45, 26.44], [-13.16, 5.05, 41.03], [-7.96, 5.05, 40.62], [-10.07, 6.87, 40.3], [-12.52, 6.87, 38.84], [-7.56, 3.22, 38.35], [-9.94, 5.05, 38.0], [-12.43, 5.05, 36.59], [-14.47, 6.87, 35.85], [-9.34, 6.87, 35.8], [-13.12, 6.86, 33.29], [-7.99, 6.87, 33.23], [-10.01, 5.06, 32.41], [-12.54, 5.04, 31.13], [-7.57, 5.07, 30.66], [-9.92, 7.01, 30.17], [-12.52, 6.83, 28.88], [-14.4, 5.05, 27.33], [-9.35, 5.02, 28.24], [-5.84, 6.87, 41.03], [-0.63, 6.87, 40.62], [-2.74, 1.4, 40.3], [-5.19, 1.4, 38.84], [-0.23, 5.05, 38.35], [-2.61, 6.87, 38.0], [-5.1, 6.88, 36.59], [-7.14, 1.4, 35.85], [-2.01, 1.4, 35.8], [-5.79, 1.39, 33.29], [-0.67, 1.39, 33.23], [-2.73, 6.86, 32.56], [-5.2, 6.85, 31.08], [-0.26, 6.85, 30.75], [-2.62, 1.42, 30.36], [-5.1, 1.42, 28.84], [-7.14, 7.02, 27.86], [-1.97, 6.86, 28.32], [-13.16, 1.4, 41.03], [-7.96, 1.4, 40.62], [-10.07, 3.22, 40.3], [-12.52, 3.23, 38.84], [-7.56, 6.87, 38.35], [-9.94, 1.4, 38.0], [-12.43, 1.4, 36.59], [-14.47, 3.22, 35.85], [-9.34, 3.22, 35.8], [-13.12, 3.21, 33.29], [-7.99, 3.22, 33.23], [-10.04, 1.38, 32.54], [-12.55, 1.35, 31.13], [-7.55, 1.39, 30.72], [-9.93, 3.12, 30.26], [-12.52, 3.17, 28.96], [-14.53, 1.37, 28.14], [-9.54, 1.33, 27.6], [-5.84, 3.22, 41.03], [-0.63, 3.22, 40.62], [-2.74, 5.05, 40.3], [-5.19, 5.05, 38.84], [-0.23, 1.4, 38.35], [-2.61, 3.22, 38.0], [-5.1, 3.23, 36.59], [-7.14, 5.04, 35.85], [-2.01, 5.05, 35.8], [-5.79, 5.04, 33.29], [-0.67, 5.04, 33.23], [-2.74, 3.22, 32.58], [-5.23, 3.24, 31.09], [-0.27, 3.22, 30.74], [-2.69, 5.02, 30.32], [-5.19, 5.07, 28.78], [-7.24, 3.12, 28.02], [-1.97, 3.21, 28.2]], "relaxed_positions_A": [[-5.68, 0.76, 6.97], [-8.7, 2.74, 7.65], [-9.94, 1.63, 8.03], [-7.6, 3.28, 8.61], [-6.15, 2.75, 8.76], [-7.91, 4.59, 9.43], [-9.23, 1.02, 9.41], [-6.03, 6.36, 10.09], [-7.28, 5.53, 10.64], [-4.84, 0.05, 10.6], [-8.48, 6.47, 11.13], [-5.41, 0.91, 11.84], [-6.8, 4.55, 11.83], [-8.55, 2.74, 12.53], [-4.89, 1.82, 13.06], [-7.33, 3.65, 13.06], [-6.11, 2.74, 13.59], [-7.86, 4.56, 14.28], [-9.24, 0.91, 14.28], [-6.11, 6.39, 14.98], [-7.33, 5.47, 15.5], [-9.77, 0.0, 15.5], [-8.55, 6.39, 16.03], [-5.41, 0.91, 16.73], [-6.8, 4.56, 16.73], [-8.55, 2.74, 17.42], [-4.89, 1.82, 17.95], [-7.33, 3.65, 17.95], [-6.11, 2.74, 18.47], [-7.86, 4.56, 19.17], [-9.24, 0.91, 19.17], [-6.11, 6.39, 19.86], [-7.33, 5.47, 20.39], [-9.77, 0.0, 20.39], [-8.53, 6.41, 20.93], [-5.31, 0.9, 21.68], [-6.85, 4.47, 21.56], [-8.61, 2.56, 22.25], [-4.96, 1.73, 23.04], [-7.42, 3.54, 22.74], [-6.23, 2.68, 23.37], [-8.08, 4.5, 23.87], [-9.42, 0.79, 24.09], [-5.89, 5.77, 24.66], [-7.28, 5.11, 25.13], [-9.65, 7.2, 25.41], [-8.23, 6.37, 25.74], [-7.09, 3.98, 26.26], [-0.8, 0.76, 6.97], [-3.82, 2.74, 7.65], [-5.05, 1.63, 8.03], [-2.72, 3.28, 8.61], [-1.26, 2.75, 8.76], [-3.02, 4.59, 9.43], [-4.34, 1.02, 9.41], [-1.14, 6.36, 10.09], [-2.4, 5.53, 10.64], [-14.62, 0.05, 10.6], [-3.59, 6.47, 11.13], [-0.53, 0.91, 11.84], [-1.92, 4.55, 11.83], [-3.66, 2.74, 12.53], [0.0, 1.82, 13.06], [-2.44, 3.65, 13.06], [-1.22, 2.74, 13.59], [-2.97, 4.56, 14.28], [-4.36, 0.91, 14.28], [-1.22, 6.39, 14.98], [-2.44, 5.47, 15.5], [-4.89, 0.0, 15.5], [-3.66, 6.39, 16.03], [-0.53, 0.91, 16.73], [-1.92, 4.56, 16.73], [-3.66, 2.74, 17.42], [0.0, 1.82, 17.95], [-2.44, 3.65, 17.95], [-1.22, 2.74, 18.47], [-2.97, 4.56, 19.17], [-4.36, 0.91, 19.17], [-1.22, 6.39, 19.86], [-2.44, 5.47, 20.39], [-4.89, 0.0, 20.39], [-3.66, 6.38, 20.91], [-0.46, 0.93, 21.63], [-1.99, 4.44, 21.53], [-3.69, 2.7, 22.74], [-14.59, 1.93, 22.79], [-2.43, 3.69, 22.9], [-1.16, 2.81, 23.36], [-2.72, 4.87, 23.95], [-4.73, 0.79, 24.34], [-1.36, 7.16, 24.71], [-2.23, 5.85, 25.14], [-5.09, 6.97, 25.52], [-3.6, 6.32, 25.88], [-1.19, 4.99, 26.07], [-10.57, 0.76, 6.97], [-13.59, 2.74, 7.65], [-0.17, 1.63, 8.03], [-12.49, 3.28, 8.61], [-11.03, 2.75, 8.76], [-12.79, 4.59, 9.43], [-14.11, 1.02, 9.41], [-10.91, 6.36, 10.09], [-12.17, 5.53, 10.64], [-9.73, 0.05, 10.6], [-13.37, 6.47, 11.13], [-10.3, 0.91, 11.84], [-11.69, 4.55, 11.83], [-13.44, 2.74, 12.53], [-9.77, 1.82, 13.06], [-12.21, 3.65, 13.06], [-10.99, 2.74, 13.59], [-12.74, 4.56, 14.28], [-14.13, 0.91, 14.28], [-10.99, 6.39, 14.98], [-12.21, 5.47, 15.5], [0.0, 0.0, 15.5], [-13.44, 6.39, 16.03], [-10.3, 0.91, 16.73], [-11.69, 4.56, 16.73], [-13.44, 2.74, 17.42], [-9.77, 1.82, 17.95], [-12.21, 3.65, 17.95], [-10.99, 2.74, 18.47], [-12.74, 4.56, 19.17], [-14.13, 0.91, 19.17], [-10.99, 6.39, 19.86], [-12.21, 5.47, 20.39], [0.0, 0.0, 20.39], [-13.45, 6.36, 20.93], [-10.39, 0.83, 21.63], [-11.55, 4.54, 21.53], [-13.44, 2.89, 22.17], [-9.86, 1.74, 22.85], [-12.17, 3.7, 22.74], [-11.04, 2.72, 23.36], [-12.64, 4.77, 23.85], [-13.92, 1.2, 24.06], [-10.93, 6.21, 25.27], [-12.39, 5.49, 25.26], [0.01, 0.53, 25.38], [-13.61, 6.51, 25.64], [-12.67, 4.45, 26.46], [-13.17, 5.06, 41.08], [-7.96, 5.06, 40.67], [-10.08, 6.89, 40.36], [-12.52, 6.89, 38.9], [-7.57, 3.24, 38.4], [-9.94, 5.06, 38.05], [-12.44, 5.07, 36.65], [-14.48, 6.88, 35.91], [-9.35, 6.88, 35.85], [-13.12, 6.87, 33.34], [-8.0, 6.88, 33.29], [-10.03, 5.07, 32.41], [-12.56, 5.06, 31.16], [-7.57, 5.08, 30.7], [-9.94, 7.08, 30.19], [-12.56, 6.86, 28.89], [-14.39, 5.02, 27.37], [-9.35, 5.03, 28.28], [-5.84, 6.89, 41.08], [-0.64, 6.89, 40.67], [-2.75, 1.41, 40.36], [-5.19, 1.41, 38.9], [-0.24, 5.06, 38.4], [-2.61, 6.88, 38.05], [-5.11, 6.89, 36.65], [-7.15, 1.41, 35.91], [-2.02, 1.41, 35.85], [-5.79, 1.4, 33.34], [-0.67, 1.41, 33.29], [-2.75, 6.86, 32.63], [-5.19, 6.85, 31.11], [-0.27, 6.85, 30.8], [-2.65, 1.43, 30.46], [-5.09, 1.44, 28.89], [-7.08, 7.07, 27.83], [-1.95, 6.89, 28.38], [-13.17, 1.41, 41.08], [-7.96, 1.41, 40.67], [-10.08, 3.24, 40.36], [-12.52, 3.24, 38.9], [-7.57, 6.89, 38.4], [-9.94, 1.41, 38.05], [-12.44, 1.42, 36.65], [-14.48, 3.23, 35.91], [-9.35, 3.23, 35.85], [-13.12, 3.22, 33.34], [-8.0, 3.23, 33.29], [-10.05, 1.4, 32.59], [-12.54, 1.35, 31.18], [-7.53, 1.42, 30.76], [-9.95, 3.07, 30.25], [-12.55, 3.16, 28.98], [-14.55, 1.41, 28.07], [-9.5, 1.3, 27.61], [-5.84, 3.24, 41.08], [-0.64, 3.24, 40.67], [-2.75, 5.06, 40.36], [-5.19, 5.06, 38.9], [-0.24, 1.41, 38.4], [-2.61, 3.24, 38.05], [-5.11, 3.24, 36.65], [-7.15, 5.06, 35.91], [-2.02, 5.06, 35.85], [-5.79, 5.05, 33.34], [-0.67, 5.05, 33.29], [-2.76, 3.25, 32.65], [-5.22, 3.27, 31.13], [-0.29, 3.24, 30.78], [-2.68, 5.04, 30.38], [-5.19, 5.08, 28.82], [-7.21, 3.14, 28.04], [-1.98, 3.21, 28.26]], "largest_force_eV_per_A": 0.074}, "notes_on_the_results": {"warnings": ["Alone, the slab of SiO₂ has states deep in its gap, as a face that isn't fully reconstructed does. Its bare levels, the dipole and the work may therefore be far from a real surface's, and so may the line-up where the crystals hardly bond.", "Alone, the slab of SiO₂ has rearranged, moving an atom of O by 2.2 Å. Its bare levels are that slab's, and the work is measured against it.", "The method joins the film to the table's slab again only where under 0.5 J/m² of work is left, so this joined cell is the search's own, and may not be the lowest. A lower one would have a higher work, and could have another line-up and dipole.", "The comparison with measurements had each search's own bare slabs and joined cell, so it doesn't test a work that is found this way."]}, "run_times": ["structure search with the learned potential PET-MAD and D3 (216 atoms): 552 s on 16 vCPUs (Intel Xeon).", "r²SCAN+rVV10 potentials and edges of a bulk crystal in our DFT code (6 atoms): 6 s on 16 vCPUs (AMD EPYC).", "HSE06 band edges of a bulk crystal in our DFT code (6 atoms): 8 s on 16 vCPUs (AMD EPYC).", "r²SCAN+rVV10 relaxation of a slab in our DFT code, 3 runs (72 to 216 atoms): 166 to 2,341 s each on 16 vCPUs (Intel Xeon).", "r²SCAN+rVV10 single point of a slab in our DFT code (216 atoms): 425 s on 60 vCPUs (Intel Xeon).", "r²SCAN+rVV10 single point of a slab in our DFT code, 2 runs (72 to 144 atoms): 140 to 169 s each on 16 vCPUs (Intel Xeon).", "r²SCAN+rVV10 single point of the table's slab in our DFT code (144 atoms): 239 s on 16 vCPUs (Intel Xeon).", "HSE06 band edges of SiO₂, at listed points and over the zone, in our DFT code (6 atoms): 9 s on 16 vCPUs (AMD EPYC)."]}